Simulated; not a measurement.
{"formula": "YIr2Al10", "space_group": "Cmcm", "property": "orbital make-up of the electronic states", "method": {"name": "r²SCAN, with Löwdin's projections of the states", "program": "our DFT code", "known_error": "In our tests on 61 crystals, our DFT code and VASP agreed within 0.05 eV on a centre and 1 point on a share nine times in ten, but another choice of orbitals often changes a share by 10 to 60% of itself, and typically moves a centre by 0.1 eV, or by 0.3 for an early metal's d and 0.7 for a metal's p."}, "notes": ["Our DFT code projects the states on free atoms' orbitals, made orthogonal by Löwdin's method, and our own script averages over energy, so counts and shares are approximate.", "A shell's centre is the mean energy of the middle 80% of its filled states, over all its element's atoms, and its marks are the means around their 10% and 90% points. Its count includes its share of the bonds, so a formally empty shell has one too.", "Energies are from the Fermi level, and states are counted down to −12 eV, or −17 for Y 4d and Al 3p. A shell may have gaps between its marks, so its centre is a mean and needn't be a level. Weight in a distant band can pull a mark far out, and the centre too.", "Densities of states are of both spins, and are converged to about 5%, except beside narrow peaks and in dips. Those at the Fermi level are averaged over about 0.1 eV, so beside a steep edge they take in its tail.", "The rest of the states lies in shells that aren't named, such as most elements' outer s, or in no orbital, as between the atoms. Most metals' empty p shells aren't projected on, so their neighbours' counts and shares take in part of that weight.", "The d shell of Y is wide enough to take in part of the neighbours' states, so its weight in the filled states and at the Fermi level can be too high.", "These states are calculated without spin–orbit coupling, which would split Ir 5d."], "structure": {"cell": {"a": 9.001, "b": 10.205, "c": 9.082}, "sites": [["Y", "4c", 0, 0.1278, 0.25], ["Ir", "8d", 0.25, 0.25, 0], ["Al", "8e", 0.219, 0, 0], ["Al", "8f", 0, 0.1562, 0.6034], ["Al", "8f", 0, 0.3799, 0.0548], ["Al", "8g", 0.1467, 0.6278, 0.25], ["Al", "8g", 0.2276, 0.3688, 0.25]], "relaxed_in": "r²SCAN", "starting_structure": "a guess, made by putting other elements into another crystal's structure, and relaxing or resizing it with learned potentials"}, "values": {"filled_shells": {"Y 4d": {"electrons_per_atom": 2.3, "centre_eV": -2.92, "lower_mark_eV": -7.0, "upper_mark_eV": -0.5}, "Ir 5d": {"electrons_per_atom": 8.2, "centre_eV": -4.17, "lower_mark_eV": -6.3, "upper_mark_eV": -2.1}, "Al 3p": {"electrons_per_atom": 2.2, "centre_eV": -4.64, "lower_mark_eV": -9.0, "upper_mark_eV": -1.3}}, "states_at_the_fermi_level_per_eV_per_atom": 0.3, "mean_states_per_eV_per_atom_in_ranges_from_the_fermi_level": {"−1.5 to 0 eV": 0.25, "−0.3 to 0 eV": 0.23, "0 to 0.3 eV": 0.29, "0 to 1.5 eV": 0.39}, "shares_at_the_fermi_level_percent": {"Al 3p": 46, "Y 4d": 18, "Ir 5d": 12, "the rest": 25}, "states_at_the_fermi_level_per_eV_per_atom_of_its_element": {"Y 4d": 0.68, "Ir 5d": 0.23, "Al 3p": 0.18}}, "ground_state": {"method": "r²SCAN", "program": "our DFT code", "energy_above_hull_meV_per_atom": 4, "magnetic_order": "none"}, "notes_on_the_results": {"notes": ["Within 1.5 eV of the Fermi level the density of states, per eV and atom and averaged over about 0.1 eV, is highest (0.50) at +1.10 eV. Within 1.5 eV of the Fermi level it is lowest (0.16) at −0.35 eV."]}, "run_times": {"this_property": ["Our DFT code, r²SCAN single point with density of states (26 atoms, 144 k-points, 800-point k-mesh for the density of states): 65 s on 16 vCPUs (AMD EPYC)."]}}